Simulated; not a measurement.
{"reaction": "MoF5 + Al(CH3)3 → Mo(CH3)F4 + Al(CH3)2F", "what": "Exchange of ligands in the gas: F on Mo changes places with CH3 on the Al of Al(CH3)3.", "about": "One reaction of two uncharged molecules in the gas. The first is a precursor for atomic layer or chemical vapour deposition, a fragment of one or the product of its earlier exchanges, and the other a co-reactant, etchant, by-product or radical that it may meet. Such reactions run where doses overlap, and are only analogues of those on a surface. The reaction was listed by rule, so the same pair may react faster in another way, and its molecules may never have been made. Each is taken as a monomer, though some, such as BH3 and many of Al's, dimerise. Formulas show which atoms are joined, and no multiple bonds.", "method": {"program": "PySCF 2.15.1, in Gaussian basis sets with density fitting. Elements beyond Kr have scalar-relativistic core potentials, and lighter ones no relativity.", "search": "The learned potential OrbMol-v2 searched each molecule's shapes, conformers and spins. It sought the path from random guesses with the bonds half made, and by drawing the free molecules together, and followed each saddle down on both sides. Isomers of one complex are taken to interconvert freely.", "structures": "The lowest few forms of each molecule and the lowest path's saddles were relaxed in ωB97X-D3(BJ), in def2-TZVP with def2-SVP on C and H. So were that path's intermediates, and the reactants' complex and the deepest one where the potential binds them by over 34 kJ/mol, in one whole spin. That functional also gave the harmonic vibrations (by finite differences), the dipoles, the Mayer bond orders and the Hirshfeld charges, whose free atoms are spherical, spin-restricted Hartree–Fock ones. A structure that is marked as repeated is ωB97X-V's instead, as are its vibrations.", "energies": "Single points on those structures in def2-TZVPD, with no counterpoise correction. ωB97M-V is the main method, and each molecule has the spin that is lowest in it. Open shells are unrestricted, and so is a singlet saddle, pair's complex or molecule with a partly filled d shell, where ωB97X-D3(BJ) finds that lower. Those states were tested for stability only in that functional, from which the others start. The d⁰ molecules of Cr, Ru and Os were tested too, unless a doubt says otherwise, but are taken as open shells only where all four functionals prefer that by 8 kJ/mol or more, since exact exchange favours it. Other singlet molecules are restricted and untested. r²SCAN has no exact exchange, and usually puts barriers too low. Spin–orbit coupling is left out, but for the levels of free O, OH and halogen atoms, which are from separate first-order PBE0 runs in our DFT code.", "CCSD(T)": "On restricted Hartree–Fock orbitals with a frozen core, in def2-TZVPP, plus MP2's change on going to def2-QZVPP. It isn't extrapolated to a complete basis. Transition metals' outer s and p shells, and the d shells of Ga to Br and In to I, are correlated in these valence bases with no counterpoise correction, which overbinds their saddles and complexes (by up to 26 kJ/mol, or 39%, in a few tests in MP2).", "thermal_terms": "Ideal gases at 1 bar, of rigid rotors with unscaled harmonic vibrations, each in one conformer. The entropy of modes under about 100 cm⁻¹ is damped by Grimme's formula. All the methods share these terms.", "rates": "Transition-state theory from the free reactants over each saddle, with Eckart's tunnelling. That is in series with their meeting, as hard spheres 5 Å across, and with the products' parting, by detailed balance with such a meeting (or for a single product, with its falling apart at kT/h). They're forward rates, in the limit of high pressure, with any complex in a steady state. An error of 10 kJ/mol changes one eightfold at 300 °C. The shared entropies' error can be tenfold too, and isn't in the spread."}, "known_errors": ["Against measurements on small molecules, ωB97M-V missed three of our five marks. Its reaction enthalpies are off by 7 kJ/mol on average (8%) in 27 cases with no transition metal, which passed, and by 20 (24%) in 14 with one, which missed. Its 16 rates of abstraction are off threefold on average, which passed. Its 12 other rates are off twentyfold, and their changes between like cases by 106%, which missed. The worst are its only two of transition metals: Ti(NMe2)4 with NH3 is ten million times too slow, for no known reason, and Fe(CO)4 with H2, which changes spin, 20,000 times too fast. Its 20 activation energies are off by 7 kJ/mol (42%), which missed. In that order CCSD(T), which lacks that Ti case, is off by 6%, 16%, elevenfold, eightfold and 21%. Four more cases have no calculated rate. Nearly all the rates are of silanes and germanes, and none is of Mo, W, Ru, Rh or Ir, nor of an exchange between centres, a silylation, an addition to an oxo or a transfer of O.", "In 47 random cases with a rate, most of them small, a separate search from other random starts gave one over ten times higher in 1 (2%), by 300,000 times, and over ten times lower in 2.", "DFT refines only the potential's lowest saddle for a stage, unless that fails. "], "molecules": {"MoF5": {"spin": "doublet", "reacting_bonds": ["Mo–F 1.81 Å, order 0.96"], "charges_e": ["Mo +1.08"], "dipole_D": 0.73, "symmetry_number": 2}, "Al(CH3)3": {"spin": "singlet", "reacting_bonds": ["Al–C 1.96 Å, order 1.05"], "dipole_D": 0.01, "symmetry_number": 6}, "Mo(CH3)F4": {"spin": "doublet", "reacting_bonds": ["Mo–C 2.05 Å, order 1.17"], "charges_e": ["Mo +0.96"], "dipole_D": 1.88, "symmetry_number": 1}, "Al(CH3)2F": {"spin": "singlet", "reacting_bonds": ["Al–F 1.67 Å, order 1.06"], "charges_e": ["Al +0.65"], "dipole_D": 1.97, "symmetry_number": 2}}, "reaction_enthalpy_at_298_K_kJ_mol": {"ωB97M-V": -121.9, "PW6B95-D3(BJ)": -123.7, "PBE0-D3(BJ)": -118.5, "r²SCAN-D4": -112.8, "CCSD(T)": -133.1, "range": "20.3 kJ/mol, 17% of their mean size", "signs": "agree"}, "of_which_zero_point_kJ_mol": 3.2, "reaction_entropy_at_298_K_J_mol_K": 8.1, "ωB97M-V_reaction_free_energy_at_1_bar_kJ_mol": {"100 °C": -125.4, "200 °C": -126.8, "300 °C": -128.3, "400 °C": -129.8}, "paths": [{"whole_spin": "doublet", "tries": 64, "path": "The lowest found. A lower one may exist.", "stages": [{"no_barrier": "On the potential the free reactants can fall together into the products' complex with no barrier. ωB97X-D3(BJ) single points at 22 places on that approach, from +6 to -233 kJ/mol over those molecules in their lowest spins, show none over 4 kJ/mol, though one between two of them wouldn't show, and that functional and basis tend to bind more than ωB97M-V does."}], "lowest_complexes_found": [{"what": "an intermediate with both the old and the new bonds, off the path that was found", "enthalpy_over_the_free_reactants_at_298_K_kJ_mol": {"ωB97M-V": -142.7, "PW6B95-D3(BJ)": -144.9, "PBE0-D3(BJ)": -135.7, "r²SCAN-D4": -138.4, "range": "9.2 kJ/mol, 7% of their mean size", "signs": "agree"}, "entropy_at_298_K_J_mol_K": -182.1, "parting": ["Mo–F 2.20 Å, order 0.28", "Al–C 2.45 Å, order 0.20"], "forming": ["Mo–C 2.15 Å, order 1.05", "Al–F 1.73 Å, order 0.72"], "charge_on_the_first_reactants_atoms_e": -0.23, "spin_on_them": 1.0}]}], "rates": {"no_saddle": "The methods enter only by the reaction's free energy, so their agreement says nothing of the rate's error.", "°C": [100, 200, 300, 400], "log10_rate_constant_cm3_per_molecule_and_s": {"hard spheres": [-9.5, -9.5, -9.4, -9.4]}, "ωB97M-V_log10_chance_per_collision": [0.0, 0.0, 0.0, 0.0], "ωB97M-V_limited_at_300_°C_by": "the reactants' meeting, so this is only a ceiling, and the need to line up can make the real rate far lower"}, "run_times": ["search over shapes, conformers and spins, with the learned potential OrbMol-v2, 4 runs (6 to 13 atoms): 19 to 26 s each on 4 vCPUs (AMD EPYC).", "ωB97X-D3(BJ) relaxations and vibrations, and single points in four functionals, in PySCF (6 atoms): 1,001 s on 16 vCPUs (AMD EPYC).", "ωB97X-D3(BJ) relaxations and vibrations, and single points in four functionals, in PySCF, 2 runs (10 to 13 atoms): 127 to 320 s each on 4 vCPUs (AMD EPYC).", "ωB97X-D3(BJ) relaxations and vibrations, and single points in four functionals, in PySCF (9 atoms): 594 s on 8 vCPUs (AMD EPYC).", "search for a reaction's path, with the learned potential OrbMol-v2 (19 atoms): 270 s on 16 vCPUs (Intel Xeon).", "ωB97X-D3(BJ) single points along a path, in PySCF (19 atoms): 1,768 s on 16 vCPUs (AMD EPYC).", "ωB97X-D3(BJ) relaxation of a complex, its vibrations, and single points in four functionals, in PySCF, 2 runs (19 atoms): 3,340 to 5,495 s each on 16 vCPUs (AMD EPYC, Intel Xeon).", "ωB97X-V relaxation of a complex, its vibrations, and single points in four functionals, in PySCF (19 atoms): 3,885 s on 32 vCPUs (AMD EPYC).", "CCSD(T) in a triple-zeta basis, and MP2 in that and a quadruple-zeta one, in PySCF, 2 runs (6 to 9 atoms): 2,412 to 3,210 s each on 16 vCPUs (AMD EPYC).", "CCSD(T) in a triple-zeta basis, and MP2 in that and a quadruple-zeta one, in PySCF, 2 runs (10 to 13 atoms): 176 to 398 s each on 8 vCPUs (AMD EPYC)."]}